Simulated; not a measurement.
{"series": "Wet etching by H₃O⁺ (hydrolysis), with 3 further water molecules: Ge–GeH₃, with H or OH on the centre", "what_changes": "the number of OH groups on the centre", "about": "These values are gathered from the members' own records, and the series may have further members that aren't given here. A pair of members is compared in the methods that have both. The methods disagree on it if two put it in opposite orders, each by more than any stated margin, and it's otherwise too close to tell if one is within that margin. Signs are counted likewise. A percentage is null where the mean size is within the margin. Agreement between methods doesn't show that they're right.", "quantities": [{"quantity": "the free-energy barrier at 25 °C, in kJ/mol, as the largest rise from the separate reactants, their complex or an intermediate", "methods_and_checks": ["Each cluster is a free molecule, whose name gives the bond that breaks after a dash, or as atoms 1 and 2 of its SMILES, and one step's rate isn't a film's etch rate. The functionals' values are def2-TZVPD single points by PySCF 2.15.1, in SMD water unless another continuum is named, on B3LYP-D4's structures, which a learned potential proposed, and with B3LYP-D4's vibrations. Any CCSD(T) is Psi4 1.11's DLPNO, with MP2's correction to the basis limit and ωB97M-V's solvation. The separate reactants are the cluster alone, and the etchant with its waters, each at 1 mol/L but for water, which is pure. Every method's barrier is along the path whose top is the lowest found by ωB97M-V, though it may start from a minimum beside that path, and every method's highest free energy is on that same path, which needn't be the lowest by the other methods. These calculations missed their check against measurements. ωB97M-V's barriers are 13 kJ/mol (17%) off on average for molecules in water, and order 49 of 53 clearly different pairs rightly, but its differences are about as far off as the measured ones are large. Against films' etch rates it's 27 kJ/mol (30%) off for Si, Ge and their compounds, and 44 (54%) too low for metals' oxides. It orders only 24 of 35 clear pairs of films rightly, and wrongly makes nitride faster than silica in dilute HF, and Ge slower than Si in H₂O₂.", "Water's own path also runs in such a bath, so a barrier above water's doesn't mean that this etchant slows the step.", {"for": ["GeH₂(OH)–GeH₃", "GeH(OH)₂–GeH₃", "Ge(OH)₃–GeH₃"], "about": "H₃O⁺ has to stay beside the bond, and one of its own few waters attacks, so its barrier is probably higher than in a bath. "}], "members": [{"member": "GeH₃–GeH₃", "note": "Direct.", "ωB97M-V": 192.7, "PBE0-D3(BJ)": 187.9, "r²SCAN-D4": 179.4, "LC-ωPBE-D3(BJ)": 201.4, "ωB97M-V in C-PCM": 200.8}, {"member": "GeH₂(OH)–GeH₃", "note": "Direct.", "ωB97M-V": 180.8, "PBE0-D3(BJ)": 177.7, "r²SCAN-D4": 173.4, "LC-ωPBE-D3(BJ)": 194.6, "ωB97M-V in C-PCM": 199.1}, {"member": "GeH(OH)₂–GeH₃", "note": "Direct.", "ωB97M-V": 193.4, "PBE0-D3(BJ)": 187.5, "r²SCAN-D4": 181.2, "LC-ωPBE-D3(BJ)": 209.5, "ωB97M-V in C-PCM": 214.3}, {"member": "Ge(OH)₃–GeH₃", "note": "Associative.", "ωB97M-V": 208.1, "PBE0-D3(BJ)": 201.0, "r²SCAN-D4": 195.0, "LC-ωPBE-D3(BJ)": 222.9, "ωB97M-V in C-PCM": 235.2}], "agreement": {"margin": 4.0, "all methods": {"on_each_member's_sign": {"agree": 4, "disagree": 0}, "on_each_pair's_order": {"agree": 4, "disagree": 0, "too_close_to_tell": 2}}, "PBE0-D3(BJ) against ωB97M-V": {"on_each_member's_sign": {"agree": 4, "disagree": 0}, "on_each_pair's_order": {"agree": 5, "disagree": 0, "too_close_to_tell": 1}, "mean_difference": -5.23, "mean_absolute_difference_as_percent_of_the_mean_size": 2.7, "mean_absolute_difference_in_changes_between_members_as_percent_of_their_mean_size": 15.9}, "r²SCAN-D4 against ωB97M-V": {"on_each_member's_sign": {"agree": 4, "disagree": 0}, "on_each_pair's_order": {"agree": 5, "disagree": 0, "too_close_to_tell": 1}, "mean_difference": -11.5, "mean_absolute_difference_as_percent_of_the_mean_size": 5.9, "mean_absolute_difference_in_changes_between_members_as_percent_of_their_mean_size": 22.5}, "LC-ωPBE-D3(BJ) against ωB97M-V": {"on_each_member's_sign": {"agree": 4, "disagree": 0}, "on_each_pair's_order": {"agree": 5, "disagree": 0, "too_close_to_tell": 1}, "mean_difference": 13.4, "mean_absolute_difference_as_percent_of_the_mean_size": 6.9, "mean_absolute_difference_in_changes_between_members_as_percent_of_their_mean_size": 28.1}, "ωB97M-V in C-PCM against ωB97M-V": {"on_each_member's_sign": {"agree": 4, "disagree": 0}, "on_each_pair's_order": {"agree": 4, "disagree": 0, "too_close_to_tell": 2}, "mean_difference": 18.6, "mean_absolute_difference_as_percent_of_the_mean_size": 9.6, "mean_absolute_difference_in_changes_between_members_as_percent_of_their_mean_size": 72.2}}}, {"quantity": "the path's highest free energy above the separate reactants at 25 °C, in kJ/mol", "methods_and_checks": ["Each cluster is a free molecule, whose name gives the bond that breaks after a dash, or as atoms 1 and 2 of its SMILES, and one step's rate isn't a film's etch rate. The functionals' values are def2-TZVPD single points by PySCF 2.15.1, in SMD water unless another continuum is named, on B3LYP-D4's structures, which a learned potential proposed, and with B3LYP-D4's vibrations. Any CCSD(T) is Psi4 1.11's DLPNO, with MP2's correction to the basis limit and ωB97M-V's solvation. The separate reactants are the cluster alone, and the etchant with its waters, each at 1 mol/L but for water, which is pure. Every method's barrier is along the path whose top is the lowest found by ωB97M-V, though it may start from a minimum beside that path, and every method's highest free energy is on that same path, which needn't be the lowest by the other methods. These calculations missed their check against measurements. ωB97M-V's barriers are 13 kJ/mol (17%) off on average for molecules in water, and order 49 of 53 clearly different pairs rightly, but its differences are about as far off as the measured ones are large. Against films' etch rates it's 27 kJ/mol (30%) off for Si, Ge and their compounds, and 44 (54%) too low for metals' oxides. It orders only 24 of 35 clear pairs of films rightly, and wrongly makes nitride faster than silica in dilute HF, and Ge slower than Si in H₂O₂.", "Water's own path also runs in such a bath, so a barrier above water's doesn't mean that this etchant slows the step.", {"for": ["GeH₂(OH)–GeH₃", "GeH(OH)₂–GeH₃", "Ge(OH)₃–GeH₃"], "about": "H₃O⁺ has to stay beside the bond, and one of its own few waters attacks, so its barrier is probably higher than in a bath. "}], "members": [{"member": "GeH₃–GeH₃", "ωB97M-V": 192.7, "PBE0-D3(BJ)": 187.9, "r²SCAN-D4": 179.4, "LC-ωPBE-D3(BJ)": 201.4, "ωB97M-V in C-PCM": 200.8}, {"member": "GeH₂(OH)–GeH₃", "ωB97M-V": 180.8, "PBE0-D3(BJ)": 177.7, "r²SCAN-D4": 173.4, "LC-ωPBE-D3(BJ)": 194.6, "ωB97M-V in C-PCM": 199.1}, {"member": "GeH(OH)₂–GeH₃", "ωB97M-V": 193.4, "PBE0-D3(BJ)": 187.5, "r²SCAN-D4": 181.2, "LC-ωPBE-D3(BJ)": 209.5, "ωB97M-V in C-PCM": 214.3}, {"member": "Ge(OH)₃–GeH₃", "ωB97M-V": 208.1, "PBE0-D3(BJ)": 201.0, "r²SCAN-D4": 195.0, "LC-ωPBE-D3(BJ)": 222.9, "ωB97M-V in C-PCM": 235.2}], "agreement": {"margin": 4.0, "all methods": {"on_each_member's_sign": {"agree": 4, "disagree": 0}, "on_each_pair's_order": {"agree": 4, "disagree": 0, "too_close_to_tell": 2}}, "PBE0-D3(BJ) against ωB97M-V": {"on_each_member's_sign": {"agree": 4, "disagree": 0}, "on_each_pair's_order": {"agree": 5, "disagree": 0, "too_close_to_tell": 1}, "mean_difference": -5.23, "mean_absolute_difference_as_percent_of_the_mean_size": 2.7, "mean_absolute_difference_in_changes_between_members_as_percent_of_their_mean_size": 15.9}, "r²SCAN-D4 against ωB97M-V": {"on_each_member's_sign": {"agree": 4, "disagree": 0}, "on_each_pair's_order": {"agree": 5, "disagree": 0, "too_close_to_tell": 1}, "mean_difference": -11.5, "mean_absolute_difference_as_percent_of_the_mean_size": 5.9, "mean_absolute_difference_in_changes_between_members_as_percent_of_their_mean_size": 22.5}, "LC-ωPBE-D3(BJ) against ωB97M-V": {"on_each_member's_sign": {"agree": 4, "disagree": 0}, "on_each_pair's_order": {"agree": 5, "disagree": 0, "too_close_to_tell": 1}, "mean_difference": 13.4, "mean_absolute_difference_as_percent_of_the_mean_size": 6.9, "mean_absolute_difference_in_changes_between_members_as_percent_of_their_mean_size": 28.1}, "ωB97M-V in C-PCM against ωB97M-V": {"on_each_member's_sign": {"agree": 4, "disagree": 0}, "on_each_pair's_order": {"agree": 4, "disagree": 0, "too_close_to_tell": 2}, "mean_difference": 18.6, "mean_absolute_difference_as_percent_of_the_mean_size": 9.6, "mean_absolute_difference_in_changes_between_members_as_percent_of_their_mean_size": 72.2}}}]}